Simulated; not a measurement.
{"formula": "Cm2SeCl4", "space_group": "C2/c", "property": "magnetic ground state among collinear orders", "method": {"name": "r²SCAN+rVV10", "program": "dft", "known_error": "On compounds of Ce, Yb and the actinides in our tests, it told rightly whether a magnet has a net moment or is an antiferromagnet in 29 of 41, and gave moments to 30 of 43 that have no magnetic order."}, "notes": ["The moments are spins alone, and a site's is that within a sphere whose radius is about 0.4 of its atom's shortest bond.", "The values with spin–orbit coupling rest on a further run, with no atom moved and the spins started along c. All the others leave it out.", "Nearly all the compounds of Cm from which the hull is built are copies of like elements' compounds, so a missing competing phase is likelier than usual.", "The gap of a halide in r²SCAN+rVV10 is typically 25 to 35% too narrow, by our tests.", "With spin–orbit coupling a gap in r²SCAN+rVV10 is usually too narrow, so it needn't be nearer the real one than the gap without."], "caution": "Some of these results are doubtful; see the notes after them.", "values": {"magnetic_order": "antiferromagnetic", "kind_of_order_is_decided_in_this_method": true, "net_moment_μB_per_formula_unit": 0.0, "site_moments_μB": {"Cm": [6.71, -6.71]}, "with_spin_orbit": {"sizes_of_spin_moments_μB": {"Cm": 6.54}}, "without_it_on_the_same_k_points": {"sizes_of_spin_moments_μB": {"Cm": 6.71}}, "list_of_orders": [{"order": "the ground state's order (spins opposed in all of the Cm–Cm pairs at 4.44 Å, none at 4.48 Å, all at 4.61 Å, all at 5.11 Å, none at 5.14 Å, all at 5.49 Å and all at 5.64 Å)", "energy_meV_per_magnetic_atom": -2.4}, {"order": "spins opposed in all of the Cm–Cm pairs at 4.44 Å, none at 4.48 Å, none at 4.61 Å, all at 5.11 Å, none at 5.14 Å, all at 5.49 Å and none at 5.64 Å", "energy_meV_per_magnetic_atom": -2.2}, {"order": "spins opposed in half of the Cm–Cm pairs at 4.44 Å, all at 4.48 Å, all at 4.61 Å, all at 5.11 Å, all at 5.14 Å, none at 5.49 Å and none at 5.64 Å", "energy_meV_per_magnetic_atom": -2.0}, {"order": "spins opposed in half of the Cm–Cm pairs at 4.44 Å, all at 4.48 Å, half at 4.61 Å, none at 5.11 Å, none at 5.14 Å, none at 5.49 Å and half at 5.64 Å", "energy_meV_per_magnetic_atom": -1.7}, {"order": "parallel spins", "energy_meV_per_magnetic_atom": 0}]}, "structure": {"cell": {"a": 15.493, "b": 6.435, "c": 7.124, "beta": 97.36}, "sites": [["Cm", "8f", 0.1116, 0.2116, 0.0822], ["Se", "4e", 0, 0.9241, 0.25], ["Cl", "8f", 0.0892, 0.3993, 0.4208], ["Cl", "8f", 0.2218, 0.0739, 0.8245]], "relaxed_in": "r²SCAN+rVV10", "starting_structure": "a guess, made by putting other elements into another crystal's structure, with its cell estimated from like compounds, by learned potentials and a fit to DFT's volumes"}, "ground_state": {"method": "r²SCAN+rVV10", "program": "dft", "energy_above_hull_meV_per_atom": 19}, "notes_on_the_results": {"notes": ["By their coarse meshes of k-points, the list's energies can be several meV off.", "Spins are opposed in all of the Cm–Cm pairs at 4.44 Å and in none at 4.48 Å. The spins form alternating (100) layers, 3.4 to 4.3 Å apart. The pairs that Se or Cl bridges at over 140° are Cm–Se–Cm at 5.49 Å (145°), all opposed; and Cm–Cl–Cm at 5.64 Å (150°), all opposed.", "This is the lowest state found from 11 collinear starts. The list's distances and energies, per Cm, are from rougher runs with fewer k-points, on the structure relaxed from parallel spins. With the full k-points, and relaxed only where that promised a gain, this state lies 2.4 meV per Cm below parallel spins. Relaxing this order promised next to no gain, so its structure is the one to which the parallel start relaxed. The list leaves out further states, from −1.7 up."]}}